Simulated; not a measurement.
{"reaction": "Pt(CH3)2(cod) + H → Pt(CH2)(CH3)(cod) + H2", "what": "Abstraction in the gas: H takes H from C.", "abbreviations": {"cod": "1,5-cyclooctadiene, C8H12"}, "about": "One reaction of two uncharged molecules in the gas. The first is a precursor for atomic layer or chemical vapour deposition, a fragment of one or the product of its earlier exchanges, and the other a co-reactant, etchant, by-product or radical that it may meet. Such reactions run where doses overlap, and are only analogues of those on a surface. The reaction was listed by rule, so the same pair may react faster in another way, and its molecules may never have been made. Each is taken as a monomer, though some, such as BH3 and many of Al's, dimerise. Formulas show which atoms are joined, and no multiple bonds.", "method": {"program": "PySCF 2.15.1, in Gaussian basis sets with density fitting. Elements beyond Kr have scalar-relativistic core potentials, and lighter ones no relativity.", "search": "The learned potential OrbMol-v2 searched each molecule's shapes, conformers and spins. It sought the path from random guesses with the bonds half made, and by drawing the free molecules together, and followed each saddle down on both sides. Isomers of one complex are taken to interconvert freely.", "structures": "The lowest few forms of each molecule and the lowest path's saddles were relaxed in ωB97X-D3(BJ), in def2-TZVP with def2-SVP on C and H. So were that path's intermediates, and the reactants' complex and the deepest one where the potential binds them by over 34 kJ/mol, in one whole spin. That functional also gave the harmonic vibrations (by finite differences), the dipoles, the Mayer bond orders and the Hirshfeld charges, whose free atoms are spherical, spin-restricted Hartree–Fock ones.", "energies": "Single points on those structures in def2-TZVPD, with no counterpoise correction. ωB97M-V is the main method, and each molecule has the spin that is lowest in it. Open shells are unrestricted, and so is a singlet saddle, pair's complex or molecule with a partly filled d shell, where ωB97X-D3(BJ) finds that lower. Those states were tested for stability only in that functional, from which the others start. The d⁰ molecules of Cr, Ru and Os were tested too, unless a doubt says otherwise, but are taken as open shells only where all four functionals prefer that by 8 kJ/mol or more, since exact exchange favours it. Other singlet molecules are restricted and untested. r²SCAN has no exact exchange, and usually puts barriers too low. Spin–orbit coupling is left out, but for the levels of free O, OH and halogen atoms, which are from separate first-order PBE0 runs in our DFT code.", "thermal_terms": "Ideal gases at 1 bar, of rigid rotors with unscaled harmonic vibrations, each in one conformer. The entropy of modes under about 100 cm⁻¹ is damped by Grimme's formula. All the methods share these terms.", "rates": "Transition-state theory from the free reactants over each saddle, with Eckart's tunnelling. That is in series with their meeting, as hard spheres 5 Å across, and with the products' parting, by detailed balance with such a meeting (or for a single product, with its falling apart at kT/h). They're forward rates, in the limit of high pressure, with any complex in a steady state. An error of 10 kJ/mol changes one eightfold at 300 °C. The shared entropies' error can be tenfold too, and isn't in the spread."}, "known_errors": ["Against measurements on small molecules, ωB97M-V missed three of our five marks. Its reaction enthalpies are off by 7 kJ/mol on average (8%) in 27 cases with no transition metal, which passed, and by 20 (24%) in 14 with one, which missed. Its 16 rates of abstraction are off threefold on average, which passed. Its 12 other rates are off twentyfold, and their changes between like cases by 106%, which missed. The worst are its only two of transition metals: Ti(NMe2)4 with NH3 is ten million times too slow, for no known reason, and Fe(CO)4 with H2, which changes spin, 20,000 times too fast. Its 20 activation energies are off by 7 kJ/mol (42%), which missed. In that order CCSD(T), which lacks that Ti case, is off by 6%, 16%, elevenfold, eightfold and 21%. Four more cases have no calculated rate. Nearly all the rates are of silanes and germanes, and none is of Mo, W, Ru, Rh or Ir, nor of an exchange between centres, a silylation, an addition to an oxo or a transfer of O.", "In 47 random cases with a rate, most of them small, a separate search from other random starts gave one over ten times higher in 1 (2%), by 300,000 times, and over ten times lower in 2.", "DFT refines only the potential's lowest saddle for a stage, unless that fails. "], "molecules": {"Pt(CH3)2(cod)": {"spin": "singlet", "reacting_bonds": ["C–H 1.10 Å, order 0.96"], "charges_e": ["Pt +0.36", "C -0.27"], "dipole_D": 3.82, "symmetry_number": 2}, "H": {"spin": "doublet", "dipole_D": 0.0, "symmetry_number": 1}, "Pt(CH2)(CH3)(cod)": {"spin": "doublet", "charges_e": ["Pt +0.35"], "dipole_D": 3.78, "symmetry_number": 1}, "H2": {"spin": "singlet", "reacting_bonds": ["H–H 0.76 Å, order 1.00"], "dipole_D": 0.0, "symmetry_number": 2}}, "reaction_enthalpy_at_298_K_kJ_mol": {"ωB97M-V": -26.2, "PW6B95-D3(BJ)": -30.3, "PBE0-D3(BJ)": -24.8, "r²SCAN-D4": -45.0, "range": "20.2 kJ/mol, 64% of their mean size", "signs": "agree"}, "of_which_zero_point_kJ_mol": -8.0, "reaction_entropy_at_298_K_J_mol_K": 23.6, "ωB97M-V_reaction_free_energy_at_1_bar_kJ_mol": {"100 °C": -35.2, "200 °C": -37.8, "300 °C": -40.6, "400 °C": -43.4}, "paths": [{"whole_spin": "doublet", "tries": 224, "path": "The lowest found. A lower one may exist.", "stages": [{"saddle_between": "the reactants' complex and the products' complex, by descents on the potential, whose saddle is like this one", "imaginary_mode_cm-1": "1440i", "enthalpy_over_the_free_reactants_at_298_K_kJ_mol": {"ωB97M-V": 22.3, "PW6B95-D3(BJ)": 13.6, "PBE0-D3(BJ)": 9.0, "r²SCAN-D4": -7.2, "range": "29.5 kJ/mol, 226% of their mean size", "signs": "differ"}, "of_which_zero_point_kJ_mol": -6.0, "entropy_at_298_K_J_mol_K": -92.5, "parting": ["C–H 1.33 Å, order 0.51"], "forming": ["H–H 0.97 Å, order 0.43"], "charge_on_the_first_reactants_atoms_e": 0.06, "spin_on_them": 0.57, "structure_Å": "Pt 0.00 0.00 0.00; C 1.96 -0.29 -0.52; H 2.67 -0.04 0.29; H 2.22 0.33 -1.40; H 2.14 -1.34 -0.81; C -0.48 -0.95 -1.73; H 0.28 -1.08 -2.51; H -1.47 -0.72 -2.17; H -0.69 -2.22 -1.36; C -2.05 0.88 0.32; H -2.43 0.99 -0.70; C -2.02 -0.41 0.83; H -2.40 -1.21 0.20; C -1.80 -0.79 2.28; H -1.48 -1.84 2.29; H -2.76 -0.76 2.83; C -0.75 0.06 3.02; H -0.38 -0.50 3.88; H -1.21 0.98 3.43; C 0.44 0.44 2.14; H 1.36 -0.12 2.33; C 0.54 1.61 1.40; H 1.55 1.91 1.09; C -0.51 2.68 1.27; H -0.27 3.27 0.37; H -0.44 3.39 2.13; C -1.95 2.15 1.15; H -2.57 2.92 0.67; H -2.39 1.98 2.14; H -0.90 -3.15 -1.20"}], "lowest_complexes_found": [{"what": "the reactants' complex", "enthalpy_over_the_free_reactants_at_298_K_kJ_mol": {"ωB97M-V": -92.6, "PW6B95-D3(BJ)": -87.2, "PBE0-D3(BJ)": -92.3, "r²SCAN-D4": -104.9, "range": "17.7 kJ/mol, 19% of their mean size", "signs": "agree"}, "entropy_at_298_K_J_mol_K": -99.6, "parting": ["C–H 1.10 Å, order 0.95"], "forming": ["H–H 2.64 Å, order 0.00"], "other_bonds_between_the_two": ["Pt–H 1.63 Å, order 0.80"], "charge_on_the_first_reactants_atoms_e": 0.07, "spin_on_them": 0.8}]}], "rates": {"°C": [100, 200, 300, 400], "log10_rate_constant_cm3_per_molecule_and_s": {"ωB97M-V": [-13.8, -13.2, -12.8, -12.4], "PW6B95-D3(BJ)": [-12.6, -12.3, -12.0, -11.8], "PBE0-D3(BJ)": [-12.0, -11.8, -11.6, -11.4], "r²SCAN-D4": [-10.3, -10.3, -10.3, -10.3], "range": [3.5, 2.9, 2.5, 2.1]}, "ωB97M-V_log10_chance_per_collision": [-5.1, -4.6, -4.2, -3.9], "ωB97M-V_limited_at_300_°C_by": "a saddle", "ωB97M-V_tunnelling_factor_at_the_highest_saddle": [3.9, 2.3, 1.8, 1.5]}, "run_times": ["search over shapes, conformers and spins, with the learned potential OrbMol-v2, 2 runs (28 to 29 atoms): 115 to 180 s each on 16 vCPUs (AMD EPYC).", "ωB97X-D3(BJ) relaxations and vibrations, and single points in four functionals, in PySCF, 2 runs (28 to 29 atoms): 2,460 to 5,111 s each on 8 vCPUs (AMD EPYC).", "ωB97X-D3(BJ) relaxations and vibrations, and single points in four functionals, in PySCF, 2 runs (1 to 2 atoms): 3 to 8 s each on 4 vCPUs (AMD EPYC).", "search over shapes, conformers and spins, with the learned potential OrbMol-v2 (2 atoms): 12 s on 4 vCPUs (Intel Xeon).", "search for a reaction's path, with the learned potential OrbMol-v2, 2 runs (30 atoms): 1,214 to 1,683 s each on 16 vCPUs (AMD EPYC).", "ωB97X-D3(BJ) saddle search and vibrations, and single points in four functionals, in PySCF (30 atoms): 7,399 s on 8 vCPUs (Intel Xeon).", "ωB97X-D3(BJ) relaxation of a complex, its vibrations, and single points in four functionals, in PySCF (30 atoms): 5,907 s on 8 vCPUs (AMD EPYC)."]}